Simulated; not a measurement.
{"reaction": "CoCp(CO)2 + Si(OCH3)(OSiH3)3 → Co(CH3O)(CO)2 + Si(OSiH3)3(cyclo[CHCHCHCHCH])", "site": "Si(OCH3)(OSiH3)3 stands for a methoxy group. The surface is silica.", "what": "Exchange. It breaks Co–C and Si–O, and makes Co–O and Si–C.", "abbreviations": {"Cp": "cyclopentadienyl, C5H5"}, "about": "In area-selective deposition, unwanted growth often starts at a few sites or flaws of the surface that should stay bare. This is one first reaction at such a site, of a precursor, a fragment of one, an inhibitor, a co-reactant or a by-product. The second reactant is a small molecule that stands for one site of a surface, and its other groups only cap the bonds that would go on into the solid. It's free in the gas, so it lacks the solid's stiffness, crowding and neighbouring sites, and a cap that bends round and binds can set a value or a trend. Each molecule is taken as a monomer, though some dimerise, as many of Al's do. The entropies and rates are those of two free molecules, so they don't give a chance of sticking to a surface. The reaction was listed by rule, so the same pair may react faster in another way, and its molecules may never have been made. A complex may be held by a cap, and needn't be the lowest. Formulas show which atoms were joined at the start, and no multiple bonds.", "method": {"program": "PySCF 2.15.1, in Gaussian basis sets with density fitting. Elements beyond Kr have scalar-relativistic core potentials, and lighter ones no relativity.", "search": "The learned potential OrbMol-v2 searched each molecule's shapes, conformers and spins. It sought the path from random guesses with the bonds half made, and by drawing the free molecules together, and followed each saddle down on both sides. Isomers of one complex are taken to interconvert freely.", "structures": "The lowest few forms of each molecule and the lowest path's saddles were relaxed in ωB97X-D3(BJ), in def2-TZVP with def2-SVP on C and H. So were that path's intermediates, and the reactants' complex and the deepest one where the potential binds them by over 34 kJ/mol, in one whole spin. That functional also gave the harmonic vibrations (by finite differences), the dipoles, the Mayer bond orders and the Hirshfeld charges, whose free atoms are spherical, spin-restricted Hartree–Fock ones.", "energies": "Single points on those structures in def2-TZVPD, with no counterpoise correction. ωB97M-V is the main method, and each molecule has the spin that is lowest in it. Open shells are unrestricted, and so is a singlet saddle, pair's complex or molecule with a partly filled d shell, where ωB97X-D3(BJ) finds that lower. Those states were tested for stability only in that functional, from which the others start. The d⁰ molecules of Cr, Ru and Os were tested too, unless a doubt says otherwise, but are taken as open shells only where all four functionals prefer that by 8 kJ/mol or more, since exact exchange favours it. Other singlet molecules are restricted and untested. r²SCAN has no exact exchange, and usually puts barriers too low. Spin–orbit coupling is left out, but for the levels of free O, OH and halogen atoms, which are from separate first-order PBE0 runs in our DFT code.", "thermal_terms": "Ideal gases at 1 bar, of rigid rotors with unscaled harmonic vibrations, each in one conformer. The entropy of modes under about 100 cm⁻¹ is damped by Grimme's formula. All the methods share these terms.", "rates": "Transition-state theory from the free reactants over each saddle, with Eckart's tunnelling. That is in series with their meeting, as hard spheres 5 Å across, and with the products' parting, by detailed balance with such a meeting (or for a single product, with its falling apart at kT/h). They're forward rates, in the limit of high pressure, with any complex in a steady state. An error of 10 kJ/mol changes one eightfold at 300 °C. The shared entropies' error can be tenfold too, and isn't in the spread."}, "known_errors": ["Against measurements on small molecules, ωB97M-V missed three of our five marks. Its reaction enthalpies are off by 7 kJ/mol on average (8%) in 27 cases with no transition metal, which passed, and by 20 (24%) in 14 with one, which missed. Its 16 rates of abstraction are off threefold on average, which passed. Its 12 other rates are off twentyfold, and their changes between like cases by 106%, which missed. The worst are its only two of transition metals: Ti(NMe2)4 with NH3 is ten million times too slow, for no known reason, and Fe(CO)4 with H2, which changes spin, 20,000 times too fast. Its 20 activation energies are off by 7 kJ/mol (42%), which missed. In that order CCSD(T), which lacks that Ti case, is off by 6%, 16%, elevenfold, eightfold and 21%. Four more cases have no calculated rate. Nearly all the rates are of silanes and germanes, and none is of Mo, W, Ru, Rh or Ir, nor of an exchange between centres, a silylation, an addition to an oxo or a transfer of O.", "In 47 random cases with a rate, most of them small, a separate search from other random starts gave one over ten times higher in 1 (2%), by 300,000 times, and over ten times lower in 2.", "DFT refines only the potential's lowest saddle for a stage, unless that fails. ", "No site's model was checked against a measurement on a surface. So a small difference between two sites may be chance."], "molecules": {"CoCp(CO)2": {"spin": "singlet", "reacting_bonds": ["Co–C 2.06 Å, order 0.51; summed over that group's 5 donor atoms, 2.08"], "charges_e": ["Co -0.00"], "dipole_D": 2.05, "symmetry_number": 1}, "Si(OCH3)(OSiH3)3": {"spin": "singlet", "reacting_bonds": ["Si–O 1.62 Å, order 1.24"], "charges_e": ["Si +0.60"], "dipole_D": 1.13, "symmetry_number": 1}, "Co(CH3O)(CO)2": {"spin": "triplet", "other_spins_over_it_kJ_mol": {"singlet, as one determinant that mixes spins (⟨S²⟩ is 0.65 in ωB97M-V), so the pure spin's gap can be twice this": {"ωB97M-V": 37.9, "PW6B95-D3(BJ)": 31.1, "PBE0-D3(BJ)": 32.9, "r²SCAN-D4": 15.3}}, "reacting_bonds": ["Co–O 1.79 Å, order 0.81"], "charges_e": ["Co +0.22"], "dipole_D": 2.16, "symmetry_number": 1}, "Si(OSiH3)3(cyclo[CHCHCHCHCH])": {"spin": "singlet", "reacting_bonds": ["Si–C 1.87 Å, order 0.98"], "charges_e": ["Si +0.56"], "dipole_D": 0.71, "symmetry_number": 1}}, "reaction_enthalpy_at_298_K_kJ_mol": {"ωB97M-V": 218.7, "PW6B95-D3(BJ)": 224.6, "PBE0-D3(BJ)": 216.3, "r²SCAN-D4": 259.8, "range": "43.5 kJ/mol, 19% of their mean size", "signs": "agree"}, "of_which_zero_point_kJ_mol": -11.6, "reaction_entropy_at_298_K_J_mol_K": 27.3, "ωB97M-V_reaction_free_energy_at_1_bar_kJ_mol": {"100 °C": 208.5, "200 °C": 205.5, "300 °C": 202.5, "400 °C": 199.3}, "paths": [{"whole_spin": "singlet", "tries": 472, "path": "The lowest found. A lower one may exist.", "stages": [{"saddle_between": "the reactants' complex and an intermediate with both the old and the new bonds, by descents on the potential, whose saddle is like this one", "imaginary_mode_cm-1": "135i", "enthalpy_over_the_free_reactants_at_298_K_kJ_mol": {"ωB97M-V": 180.6, "PW6B95-D3(BJ)": 179.2, "PBE0-D3(BJ)": 182.6, "r²SCAN-D4": 176.1, "range": "6.5 kJ/mol, 4% of their mean size", "signs": "agree"}, "of_which_zero_point_kJ_mol": 2.3, "entropy_at_298_K_J_mol_K": -253.1, "parting": ["Co–C 2.07 Å, order 0.44; summed over that group's 5 donor atoms, 2.08", "Si–O 1.70 Å, order 0.92"], "forming": ["Co–O 2.25 Å, order 0.14", "Si–C 2.10 Å, order 0.69"], "charge_on_the_first_reactants_atoms_e": 0.3, "structure_Å": "Co 0.00 0.00 0.00; C -0.86 -0.56 1.80; H -0.28 -0.58 2.72; C -0.96 -1.63 0.85; H -0.46 -2.60 0.92; C -1.76 -1.18 -0.22; H -2.01 -1.77 -1.10; C -2.36 0.13 0.08; H -3.46 0.15 0.17; C -1.61 0.52 1.29; H -1.72 1.48 1.79; C 1.26 1.12 0.60; O 2.02 1.84 1.05; C 1.08 -0.83 -1.17; O 1.72 -1.41 -1.91; C 0.07 2.23 -2.39; H 1.12 2.02 -2.13; H -0.08 1.97 -3.45; H -0.11 3.31 -2.26; O -0.76 1.45 -1.55; Si -2.46 1.52 -1.48; O -3.16 2.55 -0.37; Si -3.66 4.09 -0.62; H -2.54 4.98 -1.02; H -4.19 4.57 0.69; H -4.75 4.19 -1.62; O -3.35 0.36 -2.28; Si -4.31 0.55 -3.60; H -5.33 1.60 -3.39; H -5.00 -0.75 -3.82; H -3.53 0.87 -4.82; O -2.61 2.67 -2.76; Si -2.45 3.56 -4.10; H -1.77 4.84 -3.80; H -3.79 3.86 -4.68; H -1.65 2.86 -5.14"}, {"imaginary_mode_cm-1": "63i", "enthalpy_over_the_free_reactants_at_298_K_kJ_mol": {"ωB97M-V": 230.8, "PW6B95-D3(BJ)": 230.7, "PBE0-D3(BJ)": 230.3, "r²SCAN-D4": 235.7, "range": "5.4 kJ/mol, 2% of their mean size", "signs": "agree"}, "of_which_zero_point_kJ_mol": 1.3, "entropy_at_298_K_J_mol_K": -242.4, "parting": ["Co–C 2.22 Å, order 0.28; summed over that group's 5 donor atoms, 0.52", "Si–O 2.36 Å, order 0.22"], "forming": ["Co–O 1.87 Å, order 0.52", "Si–C 1.90 Å, order 0.86"], "charge_on_the_first_reactants_atoms_e": 0.24, "structure_Å": "Co 0.00 0.00 0.00; C 1.91 2.76 0.07; H 2.99 2.77 -0.08; C 1.05 1.89 -0.53; H 1.33 1.20 -1.33; C -0.37 2.32 -0.19; H -1.07 1.60 0.31; C -0.16 3.47 0.72; H -0.98 4.00 1.21; C 1.17 3.72 0.86; H 1.62 4.52 1.46; C 0.91 0.02 1.54; O 1.48 0.05 2.52; C -0.40 -1.70 0.18; O -0.65 -2.81 0.29; C -1.98 -0.61 -2.01; H -1.61 -1.62 -2.26; H -2.76 -0.70 -1.23; H -2.47 -0.19 -2.90; O -0.92 0.24 -1.61; Si -1.27 2.56 -1.85; O -1.39 4.21 -1.92; Si -0.42 5.31 -2.65; H 1.01 4.97 -2.45; H -0.70 5.40 -4.11; H -0.69 6.64 -2.03; O -0.45 2.27 -3.23; Si 0.27 1.03 -4.03; H -0.68 -0.04 -4.42; H 0.82 1.62 -5.27; H 1.41 0.45 -3.27; O -2.84 2.13 -1.79; Si -4.18 3.07 -1.98; H -5.35 2.15 -1.99; H -4.14 3.81 -3.26; H -4.32 4.02 -0.85"}], "lowest_complexes_found": [{"what": "the reactants' complex", "enthalpy_over_the_free_reactants_at_298_K_kJ_mol": {"ωB97M-V": -27.0, "PW6B95-D3(BJ)": -32.3, "PBE0-D3(BJ)": -25.2, "r²SCAN-D4": -23.1, "range": "9.2 kJ/mol, 34% of their mean size", "signs": "agree"}, "entropy_at_298_K_J_mol_K": -209.7, "parting": ["Co–C 2.06 Å, order 0.51; summed over that group's 5 donor atoms, 2.11", "Si–O 1.62 Å, order 1.24"], "forming": ["Co–O 3.72 Å, order 0.00", "Si–C 4.36 Å, order 0.00"], "charge_on_the_first_reactants_atoms_e": 0.03}, {"what": "an intermediate with both the old and the new bonds", "enthalpy_over_the_free_reactants_at_298_K_kJ_mol": {"ωB97M-V": 178.0, "PW6B95-D3(BJ)": 185.9, "PBE0-D3(BJ)": 184.5, "r²SCAN-D4": 175.0, "range": "10.9 kJ/mol, 6% of their mean size", "signs": "agree"}, "entropy_at_298_K_J_mol_K": -264.8, "parting": ["Co–C 2.04 Å, order 0.50; summed over that group's 5 donor atoms, 2.43", "Si–O 1.90 Å, order 0.56"], "forming": ["Co–O 2.00 Å, order 0.36", "Si–C 1.92 Å, order 0.94"], "charge_on_the_first_reactants_atoms_e": 0.39}]}, {"whole_spin": "triplet", "tries": 420, "path": "The lowest found. A lower one may exist.", "stages": [{"imaginary_mode_cm-1": "126i", "enthalpy_over_the_free_reactants_at_298_K_kJ_mol": {"ωB97M-V": 133.2, "PW6B95-D3(BJ)": 141.3, "PBE0-D3(BJ)": 144.6, "r²SCAN-D4": 188.7, "range": "55.5 kJ/mol, 37% of their mean size", "signs": "agree"}, "of_which_zero_point_kJ_mol": -2.7, "entropy_at_298_K_J_mol_K": -231.0, "parting": ["Co–C 2.13 Å, order 0.41; summed over that group's 5 donor atoms, 0.82", "Si–O 1.74 Å, order 0.78"], "forming": ["Co–O 2.06 Å, order 0.27", "Si–C 2.30 Å, order 0.48"], "other_bonds_between_the_two": ["C–Si 2.78 Å, order 0.14"], "charge_on_the_first_reactants_atoms_e": 0.2, "spin_on_them": 1.96, "structure_Å": "Co 0.00 0.00 0.00; C -2.86 -1.27 -0.42; H -3.67 -1.62 0.22; C -1.97 -2.12 -1.15; H -2.22 -3.14 -1.46; C -1.10 -1.26 -1.91; H -0.38 -1.58 -2.66; C -1.42 0.08 -1.59; H -1.02 0.97 -2.09; C -2.51 0.05 -0.65; H -3.01 0.93 -0.23; C 0.24 1.19 1.45; O 0.41 1.90 2.32; C 1.81 -0.18 -0.61; O 2.85 -0.26 -1.04; C -1.24 -1.74 2.19; H -1.40 -0.70 2.53; H -2.22 -2.17 1.92; H -0.81 -2.34 3.00; O -0.36 -1.73 1.07; Si -0.21 -3.08 -0.02; O -0.97 -4.21 0.91; Si -1.42 -5.73 0.46; H -0.26 -6.53 0.00; H -2.45 -5.68 -0.61; H -2.01 -6.37 1.66; O 1.46 -3.06 0.21; Si 2.26 -2.79 1.61; H 3.57 -3.47 1.52; H 1.51 -3.34 2.78; H 2.50 -1.35 1.85; O -0.07 -3.88 -1.48; Si 1.31 -4.35 -2.25; H 0.89 -5.02 -3.50; H 2.12 -5.30 -1.45; H 2.14 -3.17 -2.62"}, {"imaginary_mode_cm-1": "47i", "enthalpy_over_the_free_reactants_at_298_K_kJ_mol": {"ωB97M-V": 138.5, "PW6B95-D3(BJ)": 156.7, "PBE0-D3(BJ)": 148.7, "r²SCAN-D4": 186.6, "range": "48.1 kJ/mol, 31% of their mean size", "signs": "agree"}, "of_which_zero_point_kJ_mol": -4.0, "entropy_at_298_K_J_mol_K": -214.3, "parting": ["Co–C 2.25 Å, order 0.32; summed over that group's 5 donor atoms, 0.60", "Si–O 2.71 Å, order 0.08"], "forming": ["Co–O 1.88 Å, order 0.57", "Si–C 1.89 Å, order 0.96"], "charge_on_the_first_reactants_atoms_e": 0.31, "spin_on_them": 1.89, "structure_Å": "Co 0.00 0.00 0.00; C -0.50 2.37 -1.89; H -1.09 3.29 -2.07; C 0.90 2.51 -2.42; H 1.13 2.65 -3.47; C 1.79 2.40 -1.41; H 2.88 2.44 -1.49; C 1.06 2.22 -0.14; H 1.51 2.28 0.85; C -0.29 2.19 -0.41; H -1.10 2.27 0.32; C 0.66 -0.23 1.75; O 1.07 -0.40 2.80; C 1.47 -0.67 -1.02; O 2.31 -1.06 -1.67; C -1.94 -1.73 -1.11; H -2.64 -1.76 -1.97; H -1.03 -2.27 -1.43; H -2.41 -2.29 -0.29; O -1.68 -0.40 -0.73; Si -1.45 1.13 -2.96; O -3.02 1.00 -2.58; Si -3.88 0.91 -1.17; H -3.26 1.67 -0.06; H -4.29 -0.45 -0.79; H -5.13 1.65 -1.50; O -0.60 -0.23 -3.27; Si 0.05 -0.76 -4.69; H -0.98 -0.87 -5.75; H 0.63 -2.10 -4.41; H 1.13 0.16 -5.14; O -1.45 1.90 -4.42; Si -2.70 2.52 -5.30; H -3.64 1.45 -5.72; H -2.11 3.15 -6.51; H -3.43 3.55 -4.52"}]}], "rates": {"whole_spin": "triplet", "°C": [100, 200, 300, 400], "log10_rate_constant_cm3_per_molecule_and_s": {"ωB97M-V": [-38.8, -33.1, -30.1, -28.1], "PW6B95-D3(BJ)": [-39.9, -34.6, -31.4, -29.1], "PBE0-D3(BJ)": [-39.0, -34.2, -31.1, -28.9], "r²SCAN-D4": [-45.0, -39.0, -35.0, -32.3], "range": [6.2, 5.9, 4.9, 4.2]}, "ωB97M-V_log10_chance_per_collision": [-29.2, -23.5, -20.6, -18.6], "ωB97M-V_limited_at_300_°C_by": "a saddle", "ωB97M-V_tunnelling_factor_at_the_highest_saddle": [1.0, 1.0, 1.0, 1.0]}, "doubts": ["Some of these results are doubtful; see the notes after them."], "notes_on_the_results": {"doubts": ["DFT didn't confirm the potential's lowest saddle for a stage of the triplet path, so the one given is from its next, which was up to 39 kJ/mol higher.", "The rate is the triplet path's, which the reactants in their lowest spins can reach only by a change of spin. That crossing wasn't calculated, and can make it far slower.", "The singlet path, which the reactants enter with no crossing, gives a log10 rate constant of -39.5 at 300 °C in ωB97M-V, which is what would remain if they never crossed on the way in."]}, "run_times": ["search over shapes, conformers and spins, with the learned potential OrbMol-v2, 3 runs (10 to 21 atoms): 36 to 104 s each on 4 vCPUs (AMD EPYC, Intel Xeon).", "ωB97X-D3(BJ) relaxations and vibrations, and single points in four functionals, in PySCF, 2 runs (10 to 15 atoms): 2,166 to 2,814 s each on 8 vCPUs (AMD EPYC).", "ωB97X-D3(BJ) relaxations and vibrations, and single points in four functionals, in PySCF, 2 runs (21 to 26 atoms): 1,387 to 2,479 s each on 16 vCPUs (AMD EPYC).", "search over shapes, conformers and spins, with the learned potential OrbMol-v2 (26 atoms): 172 s on 16 vCPUs (AMD EPYC).", "search for a reaction's path, with the learned potential OrbMol-v2, 6 runs (36 atoms): 2,388 to 6,453 s each on 16 vCPUs (AMD EPYC, Intel Xeon).", "ωB97X-D3(BJ) saddle search and vibrations, and single points in four functionals, in PySCF, 4 runs (36 atoms): 11,265 to 41,632 s each on 32 vCPUs (AMD EPYC, Intel Xeon).", "ωB97X-D3(BJ) relaxation of a complex, its vibrations, and single points in four functionals, in PySCF, 2 runs (36 atoms): 14,856 to 16,500 s each on 32 vCPUs (AMD EPYC, Intel Xeon)."]}